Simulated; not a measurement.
{"material": "Fm-3m MgO(100) on P6₃/mmc MoTe₂(0001)", "family": "junctions of semiconductors and insulators", "design": {"substrate": "MoTe2", "film": "MgO", "fit": 1}, "method": "One abrupt interface between two stoichiometric slabs in vacuum, at 0 K, with the film strained to the substrate. Indices are on the axes of each space group's standard setting. Each crystal was relaxed beforehand in r²SCAN+rVV10 in VASP. The learned potential PET-MAD ranked its faces and endings, and with D3 chose the arrangement, and but for magnetic metals and some other magnets set the film's thinning and inner displacements and each slab's far face, which DFT holds as they are. r²SCAN+rVV10 in our DFT code (PAW, 480 eV, dipole correction) relaxed up to 6 Å on each side of the interface, and the same atoms of each slab alone, for up to three pairs of endings. The values are those of the pair with the highest work of separation less the cost of its two cuts, which is the potential's less what the bare slabs gain in DFT. Band edges are those of the unstrained bulk crystals in HSE06, plus any spin–orbit shift from r²SCAN in VASP, lined up by the atoms' potentials in each slab's middle, and followed to the interface along any field there.", "check_against_measurements": {"summary": "The valence offsets were compared with published measurements on 103 pairs, whatever face was measured, and the conduction offsets on 40, many of them derived from measured gaps. They were 0.91 and 0.93 eV off (root mean square). Half of the valence offsets were within 0.38 eV, but 19 missed by over 1 eV, and the worst by 3.9 eV. Sorted afterwards, those with a face that is said to be made neutral by a partly filled plane, or with a warning of a field, did no better than predicting no change, and those with a gap of over 6 eV were about 1.2 eV off. The work and the dipole are unchecked. About a fifth of the library was added after this comparison: most of its magnets, ordered alloys and semimetals, every crystal of over 24 atoms, and those with Pr, Nd or a noble gas.", "properties": {"valence offset": {"bar": "missed, with a mean error in a change of 0.92 eV, against a bar of 0.35 and 1.76 for predicting no change", "least_change_taken_as_resolved": "0.95 eV"}, "conduction offset": {"bar": "missed, with a mean error in a change of 0.70 eV, against a bar of 0.35 and 1.42 for predicting no change", "least_change_taken_as_resolved": "0.95 eV"}}}, "known_limit": "Our DFT code often warns that a k-mesh, which is shifted off Γ, lacks the crystal's symmetry. For 107 bulk crystals with that warning, the HSE06 gaps were within 0.1 eV of VASP's. Its effect on the slabs is untested.", "warnings": ["Nothing tests how far the two crystals would react in time, or whether this interface could be grown. Other faces, endings or oxygen contents can give very different values."], "substrate": {"formula": "MoTe2", "space_group": "P6_3/mmc", "lattice_lengths_A": [3.546, 3.546, 14.239], "face": "(0001)", "cells_in_the_ending": 1, "outer_planes_before_relaxing": "Te, Mo at 1.8 Å", "on_the_relaxed_bare_face": "each element's outermost atom lies at a depth of 0.0 Å for Te and 1.8 Å for Mo", "hse06_gap_eV": 1.21, "r2scan_rvv10_gap_without_spin_orbit_coupling_eV": 0.9, "spin_orbit_coupling_included": true, "bare_ionisation_energy_eV": 5.14, "bare_electron_affinity_eV": 3.93}, "film": {"formula": "MgO", "space_group": "Fm-3m", "lattice_lengths_A": [4.185, 4.185, 4.185], "face": "(100)", "cells_in_the_ending": 1, "outer_planes_before_relaxing": "MgO, MgO at 2.1 Å", "on_the_relaxed_bare_face": "each element's outermost atom lies at a depth of 0.0 Å for O and 0.0 Å for Mg", "note": "The lattice lengths are the unstrained crystal's, and the bare levels the strained film's.", "hse06_gap_eV": 6.69, "r2scan_rvv10_gap_without_spin_orbit_coupling_eV": 5.78, "spin_orbit_coupling_included": false, "bare_ionisation_energy_eV": 6.36, "bare_electron_affinity_eV": -0.33}, "fit": "6 cells of MgO(100) on 5 of MoTe₂(0001), with [01-1] along [1-100], in 54.4 Å² and 168 atoms; the film is strained by +3.8% and −0.1% in the plane and −0.8% along its normal", "values": {"valence_offset_eV": -1.24, "conduction_offset_eV": 4.24, "work_of_separation_J_per_m2": 0.42, "shortest_distance_across_A": 3.25, "interface_dipole_eV": -0.01, "alignment": "straddling (type I), with the lower conduction edge in MoTe₂ and the higher valence edge in MoTe₂"}, "standard_errors": {}, "definitions": {"valence_offset_eV": "The film's valence edge less the substrate's.", "conduction_offset_eV": "The film's conduction edge less the substrate's.", "work_of_separation_J_per_m2": "The energy to part the interface into two relaxed slabs, with the film still strained.", "shortest_distance_across_A": "The shortest distance between an atom of the substrate and one of the film.", "interface_dipole_eV": "How far joining raises the film's levels against the substrate's, from where a common vacuum level puts them."}, "search": ["the learned potential PET-MAD, with D3's dispersion, relaxed 32 placings, and has a work of separation of 0.63 J/m² for this one", "MoTe₂ ends, before relaxing and in one cell of its face, in Te, Mo at 1.8 Å", "MgO ends, before relaxing and in one cell of its face, in MgO, MgO at 2.1 Å"], "other_endings": [], "bonding": "shortest distance across 3.25 Å (Mg–Te, the film's atom first); contacts within 1.17 times their covalent radii and 0.7 Å of both atoms' shortest: Mg–Te 3.7 per nm² at 3.25 Å", "structure": {"cell_A": [[0.0, 6.142, 0.0], [-8.865, -3.071, 0.0], [0.0, 0.0, 60.48]], "symbols": "Te Mo Te Te Mo Te Te Mo Te Te Mo Te Te Mo Te Te Mo Te Te Mo Te Te Mo Te Te Mo Te Te Mo Te Te Mo Te Te Mo Te Te Mo Te Te Mo Te Te Mo Te Te Mo Te Te Mo Te Te Mo Te Te Mo Te Te Mo Te Mg O Mg O Mg O Mg O Mg O Mg O Mg O Mg O Mg O Mg O Mg O Mg O Mg O Mg O Mg O Mg O Mg O Mg O Mg O Mg O Mg O Mg O Mg O Mg O Mg O Mg O Mg O Mg O Mg O Mg O Mg O Mg O Mg O Mg O Mg O Mg O Mg O Mg O Mg O Mg O Mg O Mg O Mg O Mg O Mg O Mg O Mg O Mg O Mg O Mg O Mg O Mg O Mg O Mg O", "substrate_atoms": 60, "positions_from_the_learned_potential_A": [[-5.32, 1.02, 7.93], [-7.1, 2.05, 9.72], [-5.32, 1.02, 11.51], [-7.09, 2.05, 14.99], [-5.32, 1.02, 16.79], [-7.09, 2.05, 18.58], [-5.32, 1.02, 22.11], [-7.09, 2.05, 23.91], [-5.32, 1.02, 25.7], [-7.08, 2.06, 29.19], [-5.3, 1.03, 30.98], [-7.06, 2.06, 32.77], [-1.78, 1.02, 7.93], [-3.55, 2.05, 9.72], [-1.78, 1.02, 11.51], [-3.55, 2.05, 14.99], [-1.77, 1.02, 16.79], [-3.55, 2.05, 18.58], [-1.77, 1.02, 22.11], [-3.55, 2.05, 23.91], [-1.77, 1.02, 25.7], [-3.53, 2.06, 29.18], [-1.76, 1.03, 30.98], [-3.52, 2.05, 32.77], [-3.55, 4.09, 7.93], [-5.33, -1.02, 9.72], [-3.55, 4.09, 11.51], [-5.32, -1.02, 14.99], [-3.55, 4.09, 16.79], [-5.32, -1.02, 18.58], [-3.55, 4.09, 22.11], [-5.32, -1.02, 23.91], [-3.55, 4.09, 25.7], [-5.3, -1.02, 29.19], [-3.53, 4.1, 30.99], [-5.32, -1.01, 32.77], [-7.1, -2.05, 7.93], [-0.01, 2.05, 9.72], [-7.1, -2.05, 11.51], [0.0, 2.05, 14.99], [-7.09, -2.05, 16.79], [0.0, 2.05, 18.58], [-7.09, -2.05, 22.11], [0.0, 2.05, 23.91], [-7.09, -2.05, 25.7], [-8.85, -1.01, 29.18], [-7.08, -2.04, 30.98], [-8.86, -1.02, 32.77], [-0.0, 4.09, 7.93], [-1.78, 5.12, 9.72], [-0.01, 4.09, 11.51], [-1.77, 5.12, 14.99], [0.0, 4.09, 16.79], [-1.77, 5.12, 18.58], [0.0, 4.09, 22.11], [-1.77, 5.12, 23.91], [0.0, 4.09, 25.7], [-1.76, 5.12, 29.19], [-8.85, 1.03, 30.99], [-1.76, 5.13, 32.77], [-0.29, 5.09, 52.53], [-1.77, 0.48, 52.55], [-1.77, 0.48, 50.46], [-0.29, 5.09, 50.44], [-3.25, 2.02, 48.39], [-1.77, 0.48, 48.37], [-1.77, 0.48, 46.31], [-0.29, 2.02, 46.31], [-0.29, 5.09, 44.23], [-1.77, 0.48, 44.23], [-1.77, 0.48, 42.16], [-3.24, -1.05, 42.16], [-0.29, 5.09, 40.07], [-1.77, 0.48, 40.1], [-1.77, 0.48, 38.0], [-0.29, 5.09, 38.03], [-0.29, 5.09, 35.94], [-1.77, 0.49, 35.95], [-0.29, 2.02, 52.53], [-1.77, 3.55, 52.55], [-1.77, 3.55, 50.46], [-0.29, 2.02, 50.44], [-3.25, -1.05, 48.39], [-1.77, 3.55, 48.37], [-1.77, 3.55, 46.31], [-0.29, 5.09, 46.31], [-0.29, 2.02, 44.23], [-1.77, 3.55, 44.23], [-1.77, 3.55, 42.16], [-3.24, 2.02, 42.16], [-0.29, 2.02, 40.07], [-1.77, 3.55, 40.1], [-1.77, 3.55, 38.0], [-0.29, 2.02, 38.03], [-0.29, 2.02, 35.92], [-1.77, 3.55, 35.95], [-3.25, -1.05, 52.53], [-4.72, 0.48, 52.55], [-4.72, 0.48, 50.46], [-3.25, -1.06, 50.44], [-6.2, 2.02, 48.39], [-4.72, 0.48, 48.37], [-4.72, 0.48, 46.31], [-3.24, 2.02, 46.31], [-3.24, -1.05, 44.23], [-4.72, 0.48, 44.23], [-4.72, 0.48, 42.16], [-6.2, -1.05, 42.16], [-3.24, -1.06, 40.07], [-4.72, 0.48, 40.1], [-4.72, 0.48, 38.0], [-3.24, -1.06, 38.03], [-3.24, -1.06, 35.94], [-4.72, 0.48, 35.95], [-3.25, 2.02, 52.53], [-4.72, 3.55, 52.55], [-4.72, 3.55, 50.46], [-3.25, 2.02, 50.44], [-6.2, -1.05, 48.39], [-4.72, 3.55, 48.37], [-4.72, 3.55, 46.31], [-3.24, -1.05, 46.31], [-3.24, 2.02, 44.23], [-4.72, 3.55, 44.23], [-4.72, 3.55, 42.16], [-6.2, 2.02, 42.16], [-3.24, 2.02, 40.07], [-4.72, 3.55, 40.1], [-4.72, 3.55, 38.0], [-3.25, 2.02, 38.03], [-3.25, 2.01, 35.92], [-4.72, 3.55, 35.95], [-6.2, -1.05, 52.53], [-7.68, 0.48, 52.55], [-7.68, 0.48, 50.46], [-6.2, -1.06, 50.44], [-0.29, 5.09, 48.39], [-7.68, 0.48, 48.37], [-7.67, 0.48, 46.31], [-6.2, 2.02, 46.31], [-6.2, -1.05, 44.23], [-7.67, 0.48, 44.23], [-7.67, 0.48, 42.16], [-0.29, 2.02, 42.16], [-6.2, -1.06, 40.07], [-7.68, 0.48, 40.1], [-7.68, 0.48, 38.0], [-6.2, -1.06, 38.03], [-6.2, -1.06, 35.92], [-7.68, 0.48, 35.95], [-6.2, 2.02, 52.53], [-7.68, -2.59, 52.55], [-7.68, -2.59, 50.46], [-6.2, 2.02, 50.44], [-0.29, 2.02, 48.39], [-7.68, -2.59, 48.37], [-7.67, -2.59, 46.31], [-6.2, -1.05, 46.31], [-6.2, 2.02, 44.23], [-7.67, -2.59, 44.23], [-7.67, -2.59, 42.16], [-0.29, 5.09, 42.16], [-6.2, 2.02, 40.07], [-7.68, -2.59, 40.1], [-7.68, -2.59, 38.0], [-6.2, 2.01, 38.03], [-6.21, 2.01, 35.93], [-7.68, -2.59, 35.95]], "relaxed_positions_A": [[-5.32, 1.02, 7.93], [-7.1, 2.05, 9.72], [-5.32, 1.02, 11.51], [-7.09, 2.05, 14.99], [-5.32, 1.02, 16.79], [-7.09, 2.05, 18.58], [-5.32, 1.02, 22.11], [-7.09, 2.05, 23.91], [-5.32, 1.02, 25.7], [-7.08, 2.04, 29.17], [-5.3, 1.02, 30.96], [-7.07, 2.04, 32.75], [-1.78, 1.02, 7.93], [-3.55, 2.05, 9.72], [-1.78, 1.02, 11.51], [-3.55, 2.05, 14.99], [-1.77, 1.02, 16.79], [-3.55, 2.05, 18.58], [-1.77, 1.02, 22.11], [-3.55, 2.05, 23.91], [-1.77, 1.02, 25.7], [-3.54, 2.04, 29.16], [-1.76, 1.02, 30.95], [-3.53, 2.04, 32.75], [-3.55, 4.09, 7.93], [-5.33, -1.02, 9.72], [-3.55, 4.09, 11.51], [-5.32, -1.02, 14.99], [-3.55, 4.09, 16.79], [-5.32, -1.02, 18.58], [-3.55, 4.09, 22.11], [-5.32, -1.02, 23.91], [-3.55, 4.09, 25.7], [-5.31, -1.03, 29.17], [-3.54, 4.09, 30.96], [-5.32, -1.03, 32.75], [-7.1, -2.05, 7.93], [-0.01, 2.05, 9.72], [-7.1, -2.05, 11.51], [0.0, 2.05, 14.99], [-7.09, -2.05, 16.79], [0.0, 2.05, 18.58], [-7.09, -2.05, 22.11], [0.0, 2.05, 23.91], [-7.09, -2.05, 25.7], [-8.86, -1.03, 29.16], [-7.09, -2.05, 30.96], [-8.86, -1.03, 32.75], [-0.0, 4.09, 7.93], [-1.78, 5.12, 9.72], [-0.01, 4.09, 11.51], [-1.77, 5.12, 14.99], [0.0, 4.09, 16.79], [-1.77, 5.12, 18.58], [0.0, 4.09, 22.11], [-1.77, 5.12, 23.91], [0.0, 4.09, 25.7], [-1.76, 5.11, 29.17], [-8.85, 1.02, 30.96], [-1.76, 5.12, 32.75], [-0.29, 5.09, 52.58], [-1.77, 0.49, 52.6], [-1.77, 0.49, 50.51], [-0.29, 5.09, 50.5], [-3.25, 2.02, 48.44], [-1.77, 0.49, 48.42], [-1.77, 0.49, 46.36], [-0.29, 2.02, 46.36], [-0.29, 5.09, 44.28], [-1.77, 0.49, 44.28], [-1.77, 0.49, 42.21], [-3.24, -1.05, 42.21], [-0.29, 5.09, 40.13], [-1.77, 0.49, 40.13], [-1.77, 0.49, 38.05], [-0.29, 5.09, 38.06], [-0.29, 5.09, 36.0], [-1.77, 0.49, 35.96], [-0.29, 2.02, 52.58], [-1.77, 3.56, 52.6], [-1.77, 3.56, 50.51], [-0.29, 2.02, 50.5], [-3.25, -1.05, 48.44], [-1.77, 3.56, 48.42], [-1.77, 3.56, 46.36], [-0.29, 5.09, 46.36], [-0.29, 2.02, 44.28], [-1.77, 3.56, 44.28], [-1.77, 3.56, 42.21], [-3.24, 2.02, 42.21], [-0.29, 2.02, 40.13], [-1.77, 3.56, 40.13], [-1.77, 3.56, 38.05], [-0.29, 2.02, 38.05], [-0.29, 2.02, 35.98], [-1.77, 3.56, 35.95], [-3.25, -1.05, 52.58], [-4.72, 0.49, 52.6], [-4.72, 0.49, 50.51], [-3.25, -1.05, 50.5], [-6.2, 2.02, 48.44], [-4.72, 0.49, 48.42], [-4.72, 0.49, 46.36], [-3.24, 2.02, 46.36], [-3.24, -1.05, 44.28], [-4.72, 0.49, 44.28], [-4.72, 0.49, 42.21], [-6.2, -1.05, 42.21], [-3.24, -1.05, 40.13], [-4.72, 0.49, 40.13], [-4.72, 0.49, 38.05], [-3.24, -1.05, 38.06], [-3.24, -1.05, 36.0], [-4.72, 0.49, 35.95], [-3.25, 2.02, 52.58], [-4.72, 3.56, 52.6], [-4.72, 3.56, 50.51], [-3.25, 2.02, 50.5], [-6.2, -1.05, 48.44], [-4.72, 3.56, 48.42], [-4.72, 3.56, 46.36], [-3.24, -1.05, 46.36], [-3.24, 2.02, 44.28], [-4.72, 3.56, 44.28], [-4.72, 3.56, 42.21], [-6.2, 2.02, 42.21], [-3.25, 2.02, 40.13], [-4.72, 3.56, 40.13], [-4.72, 3.56, 38.05], [-3.25, 2.02, 38.05], [-3.25, 2.02, 35.98], [-4.72, 3.56, 35.95], [-6.2, -1.05, 52.58], [-7.68, 0.49, 52.6], [-7.68, 0.49, 50.51], [-6.2, -1.05, 50.5], [-0.29, 5.09, 48.44], [-7.68, 0.49, 48.42], [-7.68, 0.49, 46.36], [-6.2, 2.02, 46.36], [-6.2, -1.05, 44.28], [-7.68, 0.49, 44.28], [-7.68, 0.49, 42.21], [-0.29, 2.02, 42.21], [-6.2, -1.05, 40.13], [-7.68, 0.49, 40.13], [-7.68, 0.49, 38.05], [-6.2, -1.05, 38.05], [-6.2, -1.05, 35.99], [-7.68, 0.49, 35.95], [-6.2, 2.02, 52.58], [-7.68, -2.58, 52.6], [-7.68, -2.58, 50.51], [-6.2, 2.02, 50.5], [-0.29, 2.02, 48.44], [-7.68, -2.58, 48.42], [-7.68, -2.58, 46.36], [-6.2, -1.05, 46.36], [-6.2, 2.02, 44.28], [-7.68, -2.58, 44.28], [-7.68, -2.58, 42.21], [-0.29, 5.09, 42.21], [-6.2, 2.02, 40.13], [-7.68, -2.58, 40.13], [-7.68, -2.58, 38.05], [-6.2, 2.02, 38.05], [-6.2, 2.02, 35.99], [-7.68, -2.58, 35.95]], "largest_force_eV_per_A": 0.033}, "run_times": ["structure search with the learned potential PET-MAD and D3 (168 atoms): 198 s on 16 vCPUs (AMD EPYC).", "r²SCAN+rVV10 potentials and edges of a bulk crystal in our DFT code, 2 runs (2 to 6 atoms): 4 to 6 s each on 16 vCPUs (AMD EPYC, Intel Xeon).", "HSE06 band edges of a bulk crystal in our DFT code, 2 runs (2 to 6 atoms): 4 to 31 s each on 16 vCPUs (AMD EPYC, Intel Xeon).", "r²SCAN+rVV10 relaxation of a slab in our DFT code, 3 runs (60 to 168 atoms): 39 to 1,008 s each on 16 vCPUs (AMD EPYC).", "r²SCAN+rVV10 single point of a slab in our DFT code, 3 runs (60 to 168 atoms): 58 to 1,486 s each on 16 vCPUs (AMD EPYC, Intel Xeon)."]}